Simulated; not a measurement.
{"formula": "NaAgCO3", "space_group": "C2/c", "property": "band gap", "method": {"name": "HSE06, without phonons or spin–orbit coupling, but for the values that name the coupling", "program": "dft", "known_error": "In our tests on 80 compounds of Cu or Ag, HSE06 missed the measured gap by 0.35 eV on average, and was usually too narrow."}, "values": {"band_gap_eV": 3.52, "gap_type": "direct", "valence_top_at": "Γ", "conduction_bottom_at": "Γ", "least_direct_gap_eV": 3.52, "band_gap_with_spin_orbit_eV": 3.51}, "structure": {"cell": {"a": 20.205, "b": 5.99, "c": 5.187, "beta": 103.23}, "sites": [["Na", "8f", 0.1879, 0.21, 0.1773], ["Ag", "4e", 0, 0.1451, 0.25], ["Ag", "4e", 0, 0.6383, 0.25], ["C", "8f", 0.1357, 0.236, 0.64], ["O", "8f", 0.1036, 0.1429, 0.4216], ["O", "8f", 0.106, 0.3525, 0.7897], ["O", "8f", 0.1998, 0.2068, 0.709]], "relaxed_in": "r²SCAN", "starting_structure": "a guess, made by putting other elements into another crystal's structure, and relaxing or resizing it with learned potentials"}, "ground_state": {"method": "r²SCAN", "program": "dft", "energy_above_hull_meV_per_atom": 7, "band_gap_eV": 2.42, "magnetic_order": "none"}, "notes_on_the_results": {"notes": ["The gap with spin–orbit coupling is HSE06's, less the 0.01 eV that the coupling takes from the gap in r²SCAN on this structure.", "The remaining notes are on the crystal's structure and ground state.", "The crystal's relaxation began in space group P1 with 24 atoms in the primitive cell, and ended within 0.03 Å of the higher symmetry of space group C2/c.", "The crystal lies 7 meV per atom above another structure of this formula, one from our own calculations in space group P2_1/c."]}, "run_times": {"this_property": ["HSE06 single point with band energies (24 atoms, 36 k-points, bands at 6 k-points): 36 s on 16 vCPUs (Intel Xeon).", "r²SCAN+SOC single point with band energies (24 atoms, 36 k-points, with a search for the band edges over many further k-points): 35 s on 16 vCPUs (Intel Xeon).", "Together these used 19 vCPU-minutes.", "Of these, the runs added for a study of the band edges with spin–orbit coupling (methods run: r²SCAN+SOC) used 9.3 vCPU-minutes.", "A calculation may also rest on runs that weren't added for it."]}}